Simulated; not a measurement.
{"material": "Fd-3m Si(110) on F-43m GaN(110)", "family": "junctions of semiconductors and insulators", "design": {"substrate": "GaN F-43m", "film": "Si", "fit": 1}, "method": "One abrupt interface between two stoichiometric slabs in vacuum, at 0 K, with the film strained to the substrate. Indices are on the axes of each space group's standard setting. Each crystal was relaxed beforehand in r²SCAN+rVV10 in VASP. The learned potential PET-MAD ranked its faces and endings, and with D3 chose the arrangement, and but for magnetic metals and some other magnets set the film's thinning and inner displacements and each slab's far face, which DFT holds as they are. r²SCAN+rVV10 in our DFT code (PAW, 480 eV, dipole correction) relaxed up to 6 Å on each side of the interface, and the same atoms of each slab alone, for up to three pairs of endings. The values are those of the pair with the highest work of separation less the cost of its two cuts, which is the potential's less what the bare slabs gain in DFT. Band edges are those of the unstrained bulk crystals in HSE06, plus any spin–orbit shift from r²SCAN in VASP, lined up by the atoms' potentials in each slab's middle, and followed to the interface along any field there.", "check_against_measurements": {"summary": "The valence offsets were compared with published measurements on 103 pairs, whatever face was measured, and the conduction offsets on 40, many of them derived from measured gaps. They were 0.91 and 0.93 eV off (root mean square). Half of the valence offsets were within 0.38 eV, but 19 missed by over 1 eV, and the worst by 3.9 eV. Sorted afterwards, those with a face that is said to be made neutral by a partly filled plane, or with a warning of a field, did no better than predicting no change, and those with a gap of over 6 eV were about 1.2 eV off. The work and the dipole are unchecked. About a fifth of the library was added after this comparison: most of its magnets, ordered alloys and semimetals, every crystal of over 24 atoms, and those with Pr, Nd or a noble gas.", "properties": {"valence offset": {"bar": "missed, with a mean error in a change of 0.92 eV, against a bar of 0.35 and 1.76 for predicting no change", "least_change_taken_as_resolved": "0.95 eV"}, "conduction offset": {"bar": "missed, with a mean error in a change of 0.70 eV, against a bar of 0.35 and 1.42 for predicting no change", "least_change_taken_as_resolved": "0.95 eV"}}}, "known_limit": "Our DFT code often warns that a k-mesh, which is shifted off Γ, lacks the crystal's symmetry. For 107 bulk crystals with that warning, the HSE06 gaps were within 0.1 eV of VASP's. Its effect on the slabs is untested.", "warnings": ["Nothing tests how far the two crystals would react in time, or whether this interface could be grown. Other faces, endings or oxygen contents can give very different values."], "caution": "Some of these results are doubtful; see the notes after them.", "substrate": {"formula": "GaN", "space_group": "F-43m", "lattice_lengths_A": [4.497, 4.497, 4.497], "face": "(110)", "cells_in_the_ending": 1, "outer_planes_before_relaxing": "GaN, GaN at 1.6 Å", "on_the_relaxed_bare_face": "each element's outermost atom lies at a depth of 0.0 Å for N and 0.2 Å for Ga", "hse06_gap_eV": 3.0, "r2scan_rvv10_gap_without_spin_orbit_coupling_eV": 2.14, "spin_orbit_coupling_included": true, "bare_ionisation_energy_eV": 6.66, "bare_electron_affinity_eV": 3.66}, "film": {"formula": "Si", "space_group": "Fd-3m", "lattice_lengths_A": [5.431, 5.431, 5.431], "face": "(110)", "cells_in_the_ending": 1, "outer_planes_before_relaxing": "Si₂, Si₂ at 1.9 Å", "note": "The lattice lengths are the unstrained crystal's, and the bare levels the strained film's.", "hse06_gap_eV": 1.12, "r2scan_rvv10_gap_without_spin_orbit_coupling_eV": 0.72, "spin_orbit_coupling_included": false, "bare_ionisation_energy_eV": 5.6, "bare_electron_affinity_eV": 4.49}, "fit": "2 cells of Si(110) on 3 of GaN(110), with [001] along [1-1-2], in 42.9 Å² and 124 atoms; the film is strained by +1.4% and +1.4% in the plane and −0.6% along its normal", "values": {"valence_offset_eV": 1.83, "conduction_offset_eV": -0.06, "work_of_separation_J_per_m2": 2.73, "shortest_distance_across_A": 1.78, "interface_dipole_eV": 0.77, "alignment": "between types I and II, as the two conduction edges are nearly level"}, "standard_errors": {}, "definitions": {"valence_offset_eV": "The film's valence edge less the substrate's.", "conduction_offset_eV": "The film's conduction edge less the substrate's.", "work_of_separation_J_per_m2": "The energy to part the interface into two relaxed slabs, with the film still strained.", "shortest_distance_across_A": "The shortest distance between an atom of the substrate and one of the film.", "interface_dipole_eV": "How far joining raises the film's levels against the substrate's, from where a common vacuum level puts them."}, "search": ["the learned potential PET-MAD, with D3's dispersion, relaxed 32 placings, and has a work of separation of 2.71 J/m² for this one", "GaN ends, before relaxing and in one cell of its face, in GaN, GaN at 1.6 Å", "Si ends, before relaxing and in one cell of its face, in Si₂, Si₂ at 1.9 Å", "the far face of Si, away from the interface, is capped with hydrogen, which the count of atoms includes"], "other_endings": [], "bonding": "shortest distance across 1.78 Å (Si–N, the film's atom first); contacts within 1.17 times their covalent radii and 0.7 Å of both atoms' shortest: Si–N 7.0 per nm² at 1.78–1.83 Å, Si–Ga 4.7 per nm² at 2.32–2.51 Å", "structure": {"cell_A": [[3.18, 4.497, 0.0], [-6.359, 4.497, 0.0], [0.0, 0.0, 56.0]], "symbols": "Ga N Ga N Ga N Ga N Ga N Ga N Ga N Ga N Ga N Ga N Ga N Ga N Ga N Ga N Ga N Ga N Ga N Ga N Ga N Ga N Ga N Ga N Ga N Ga N Ga N Ga N Ga N Ga N Ga N Ga N Ga N Ga N Ga N Ga N Ga N Ga N Si Si Si Si Si Si Si Si Si Si Si Si Si Si Si Si Si Si Si Si Si Si Si Si H H Si Si Si Si Si Si Si Si Si Si Si Si Si Si Si Si Si Si Si Si Si Si Si Si H H", "substrate_atoms": 72, "positions_from_the_learned_potential_A": [[-1.59, 6.96, 7.61], [-3.18, 3.36, 7.38], [-3.18, 4.51, 8.94], [-1.59, 5.61, 8.98], [-1.59, 6.75, 10.59], [-3.18, 7.88, 10.56], [-3.18, 4.5, 12.16], [-1.59, 5.62, 12.16], [-1.59, 6.74, 13.75], [-3.18, 7.87, 13.75], [-0.0, 4.5, 15.34], [-1.59, 5.62, 15.34], [-1.59, 6.74, 16.93], [-3.18, 3.37, 16.93], [-3.18, 4.5, 18.52], [-1.59, 5.62, 18.52], [-1.59, 6.74, 20.1], [-3.18, 7.87, 20.11], [-3.19, 4.49, 21.67], [-1.61, 5.61, 21.71], [-1.61, 6.71, 23.31], [-3.15, 7.93, 23.3], [-3.17, 4.31, 24.95], [-1.55, 5.4, 24.83], [1.59, 2.47, 7.61], [-3.18, 7.86, 7.38], [0.0, 0.02, 8.94], [-4.77, 5.61, 8.98], [1.59, 2.26, 10.59], [0.0, 3.38, 10.56], [0.0, 0.0, 12.16], [-4.77, 5.62, 12.16], [1.59, 2.25, 13.75], [0.0, 3.37, 13.75], [-3.18, 4.5, 15.34], [-4.77, 5.62, 15.34], [1.59, 2.25, 16.93], [-3.18, 7.87, 16.93], [0.0, 0.0, 18.52], [-4.77, 5.62, 18.52], [1.59, 2.26, 20.09], [-0.0, 3.37, 20.09], [0.01, 0.02, 21.68], [-4.75, 5.63, 21.69], [-4.71, 6.77, 23.24], [0.01, 3.32, 23.2], [0.03, 0.13, 24.88], [-4.68, 5.77, 24.96], [-1.59, 2.47, 7.61], [0.0, 3.36, 7.38], [0.0, 4.51, 8.94], [1.59, 5.61, 8.98], [-1.59, 2.26, 10.59], [-3.18, 3.38, 10.56], [-0.0, 4.5, 12.16], [-1.59, 1.12, 12.16], [-1.59, 2.25, 13.75], [-3.18, 3.37, 13.75], [3.18, 4.5, 15.34], [1.59, 5.62, 15.34], [-1.59, 2.25, 16.93], [-0.0, 3.37, 16.93], [-0.0, 4.5, 18.52], [-1.59, 1.12, 18.52], [-1.59, 2.25, 20.09], [-3.18, 3.36, 20.1], [-0.01, 4.5, 21.66], [1.58, 5.61, 21.68], [-1.62, 2.27, 23.23], [-3.23, 3.36, 23.25], [0.12, 4.26, 24.87], [-1.65, 1.21, 24.88], [0.75, 2.28, 47.38], [-1.6, 2.32, 47.38], [0.76, 5.66, 45.5], [1.57, 3.43, 45.5], [0.76, 2.29, 43.6], [-1.62, 2.3, 43.6], [0.76, 5.66, 41.7], [1.57, 3.42, 41.7], [0.76, 2.29, 39.79], [-1.61, 2.3, 39.79], [0.76, 5.66, 37.88], [1.57, 3.42, 37.88], [0.76, 2.29, 35.98], [-1.61, 2.3, 35.98], [0.76, 5.66, 34.07], [1.57, 3.42, 34.07], [0.76, 2.29, 32.16], [-1.61, 2.3, 32.16], [0.74, 5.67, 30.22], [1.58, 3.44, 30.22], [0.73, 2.18, 28.4], [-1.57, 2.39, 28.38], [-2.35, 2.22, 26.2], [1.42, 2.57, 26.2], [1.23, 2.96, 48.62], [-2.09, 1.64, 48.62], [-2.43, 4.53, 47.38], [-4.78, 4.57, 47.38], [-2.42, 7.91, 45.5], [-1.61, 5.68, 45.5], [-2.42, 4.54, 43.6], [-4.8, 4.55, 43.6], [-2.42, 7.91, 41.7], [-1.61, 5.67, 41.7], [-2.42, 4.54, 39.79], [-4.79, 4.55, 39.79], [-2.42, 7.91, 37.88], [-1.61, 5.67, 37.88], [-2.42, 4.54, 35.98], [-4.79, 4.55, 35.98], [-2.42, 7.91, 34.07], [-1.61, 5.67, 34.07], [-2.42, 4.54, 32.16], [-4.79, 4.55, 32.16], [-2.41, 7.88, 30.32], [-1.63, 5.67, 30.25], [-2.36, 4.61, 28.27], [-4.81, 4.5, 28.46], [-2.77, 7.83, 26.8], [-1.41, 6.02, 26.48], [-1.95, 5.21, 48.62], [-5.27, 3.89, 48.62]], "relaxed_positions_A": [[-1.59, 6.96, 7.61], [-3.18, 3.36, 7.38], [-3.18, 4.51, 8.94], [-1.59, 5.61, 8.98], [-1.59, 6.75, 10.59], [-3.18, 7.88, 10.56], [-3.18, 4.5, 12.16], [-1.59, 5.62, 12.16], [-1.59, 6.74, 13.75], [-3.18, 7.87, 13.75], [0.0, 4.5, 15.34], [-1.59, 5.62, 15.34], [-1.59, 6.74, 16.93], [-3.18, 3.37, 16.93], [-3.18, 4.5, 18.52], [-1.59, 5.62, 18.52], [-1.59, 6.74, 20.11], [-3.17, 7.88, 20.11], [-3.19, 4.48, 21.69], [-1.6, 5.61, 21.71], [-1.6, 6.7, 23.32], [-3.14, 7.94, 23.3], [-3.17, 4.31, 24.97], [-1.54, 5.39, 24.83], [1.59, 2.47, 7.61], [-3.18, 7.86, 7.38], [0.0, 0.02, 8.94], [-4.77, 5.61, 8.98], [1.59, 2.26, 10.59], [0.0, 3.38, 10.56], [0.0, 0.0, 12.16], [-4.77, 5.62, 12.16], [1.59, 2.25, 13.75], [0.0, 3.37, 13.75], [-3.18, 4.5, 15.34], [-4.77, 5.62, 15.34], [1.59, 2.25, 16.93], [-3.18, 7.87, 16.93], [0.0, 0.0, 18.52], [-4.77, 5.62, 18.52], [1.6, 2.26, 20.1], [-0.0, 3.37, 20.09], [0.02, 0.02, 21.68], [-4.75, 5.63, 21.69], [-4.7, 6.78, 23.25], [0.02, 3.32, 23.19], [0.07, 0.13, 24.89], [-4.67, 5.79, 24.96], [-1.59, 2.47, 7.61], [0.0, 3.36, 7.38], [0.0, 4.51, 8.94], [1.59, 5.61, 8.98], [-1.59, 2.26, 10.59], [-3.18, 3.38, 10.56], [0.0, 4.5, 12.16], [-1.59, 1.12, 12.16], [-1.59, 2.25, 13.75], [-3.18, 3.37, 13.75], [3.18, 4.5, 15.34], [1.59, 5.62, 15.34], [-1.59, 2.25, 16.93], [0.0, 3.37, 16.93], [0.0, 4.5, 18.52], [-1.59, 1.12, 18.52], [-1.59, 2.25, 20.09], [-3.18, 3.36, 20.1], [-0.01, 4.5, 21.67], [1.59, 5.61, 21.68], [-1.62, 2.27, 23.24], [-3.23, 3.35, 23.26], [0.14, 4.25, 24.88], [-1.65, 1.21, 24.88], [0.73, 2.26, 47.41], [-1.63, 2.3, 47.41], [0.73, 5.64, 45.53], [1.54, 3.41, 45.53], [0.73, 2.27, 43.63], [-1.64, 2.29, 43.63], [0.74, 5.64, 41.73], [1.54, 3.41, 41.73], [0.74, 2.27, 39.82], [-1.64, 2.28, 39.82], [0.74, 5.64, 37.91], [1.54, 3.41, 37.91], [0.74, 2.27, 36.0], [-1.64, 2.28, 36.0], [0.74, 5.64, 34.1], [1.54, 3.41, 34.09], [0.74, 2.27, 32.19], [-1.64, 2.28, 32.19], [0.71, 5.65, 30.25], [1.56, 3.42, 30.25], [0.71, 2.16, 28.43], [-1.6, 2.35, 28.41], [-2.36, 2.21, 26.22], [1.41, 2.57, 26.25], [1.21, 2.94, 48.65], [-2.11, 1.62, 48.65], [-2.45, 4.51, 47.41], [-4.81, 4.55, 47.41], [-2.45, 7.89, 45.53], [-1.64, 5.66, 45.53], [-2.44, 4.52, 43.63], [-4.82, 4.53, 43.63], [-2.44, 7.89, 41.73], [-1.64, 5.65, 41.73], [-2.44, 4.52, 39.82], [-4.82, 4.53, 39.82], [-2.44, 7.89, 37.91], [-1.64, 5.65, 37.91], [-2.44, 4.52, 36.0], [-4.82, 4.53, 36.0], [-2.44, 7.89, 34.1], [-1.64, 5.65, 34.09], [-2.44, 4.52, 32.19], [-4.82, 4.53, 32.19], [-2.42, 7.86, 30.35], [-1.66, 5.64, 30.28], [-2.37, 4.6, 28.27], [-4.82, 4.48, 28.48], [-2.78, 7.83, 26.79], [-1.42, 6.01, 26.5], [-1.97, 5.19, 48.65], [-5.29, 3.87, 48.65]], "largest_force_eV_per_A": 0.06}, "notes_on_the_results": {"warnings": ["Alone, the slab of Si has states deep in its gap, as a face that isn't fully reconstructed does. Its bare levels, the dipole and the work may therefore be far from a real surface's, and so may the line-up where the crystals hardly bond."]}, "run_times": ["structure search with the learned potential PET-MAD and D3 (124 atoms): 285 s on 16 vCPUs (AMD EPYC).", "r²SCAN+rVV10 potentials and edges of a bulk crystal in our DFT code, 2 runs (2 atoms): 5 to 6 s each on 16 vCPUs (AMD EPYC, Intel Xeon).", "HSE06 band edges of a bulk crystal in our DFT code, 2 runs (2 atoms): 4 to 6 s each on 16 vCPUs (AMD EPYC, Intel Xeon).", "r²SCAN+rVV10 relaxation of a slab in our DFT code, 3 runs (52 to 124 atoms): 65 to 247 s each on 16 vCPUs (AMD EPYC, Intel Xeon).", "r²SCAN+rVV10 single point of a slab in our DFT code, 3 runs (52 to 124 atoms): 26 to 170 s each on 16 vCPUs (AMD EPYC, Intel Xeon)."]}